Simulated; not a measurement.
{"series": "The (111) films of RuAl (CsCl type) with both faces ending in Al", "what_changes": "the thickness", "about": "These values are gathered from the members' own records, and the series may have further members that aren't given here. A pair of members is compared in the methods that have both. The methods disagree on it if two put it in opposite orders, each by more than any stated margin, and it's otherwise too close to tell if one is within that margin. Signs are counted likewise. A percentage is null where the mean size is within the margin. Agreement between methods doesn't show that they're right.", "quantities": [{"quantity": "the ballistic conductance per area along [10-1], in 1/(fΩ m²)", "methods_and_checks": ["Plane-wave DFT in VASP, for perfect, free-standing cuts through the crystal, relaxed in r²SCAN in their shortest repeat, and scaled to each other method's lattice. PBEsol+SOC has spin–orbit coupling. Sizes are nominal. The ballistic conductance counts the open channels at 300 K, and isn't a resistivity. It hasn't been checked against measurements."], "members": [{"member": "0.43 nm, of Al3Ru2", "note": "It has moments in r²SCAN, unlike the bulk in these runs. r²SCAN tends to overestimate a metal's moments, so they may be too large or spurious. The methods differ by over half on the largest moment, which is part of their spread.", "r²SCAN": 1.01, "PBEsol": 0.688, "RPBE": 0.678, "PBEsol+SOC": 0.647}, {"member": "0.78 nm, of Al5Ru4", "r²SCAN": 0.504, "PBEsol": 0.531, "RPBE": 0.515, "PBEsol+SOC": 0.526}, {"member": "1.12 nm, of Al7Ru6", "r²SCAN": 0.718, "PBEsol": 0.723, "RPBE": 0.702, "PBEsol+SOC": 0.715}, {"member": "1.81 nm, of Al11Ru10", "r²SCAN": 0.825, "PBEsol": 0.835, "RPBE": 0.808, "PBEsol+SOC": 0.805}, {"member": "3.01 nm, of Al18Ru17", "r²SCAN": 0.892, "PBEsol": 0.889, "RPBE": 0.863, "PBEsol+SOC": 0.862}], "agreement": {"margin": 0.04, "all methods": {"on_each_member's_sign": {"agree": 5, "disagree": 0}, "on_each_pair's_order": {"agree": 7, "disagree": 3}}, "PBEsol against r²SCAN": {"on_each_member's_sign": {"agree": 5, "disagree": 0}, "on_each_pair's_order": {"agree": 7, "disagree": 2, "too_close_to_tell": 1}, "mean_difference": -0.0566, "mean_absolute_difference_as_percent_of_the_mean_size": 9.3, "mean_absolute_difference_in_changes_between_members_as_percent_of_their_mean_size": 59.9}, "RPBE against r²SCAN": {"on_each_member's_sign": {"agree": 5, "disagree": 0}, "on_each_pair's_order": {"agree": 7, "disagree": 2, "too_close_to_tell": 1}, "mean_difference": -0.0766, "mean_absolute_difference_as_percent_of_the_mean_size": 10.3, "mean_absolute_difference_in_changes_between_members_as_percent_of_their_mean_size": 58.9}, "PBEsol+SOC against r²SCAN": {"on_each_member's_sign": {"agree": 5, "disagree": 0}, "on_each_pair's_order": {"agree": 7, "disagree": 3}, "mean_difference": -0.0788, "mean_absolute_difference_as_percent_of_the_mean_size": 11.1, "mean_absolute_difference_in_changes_between_members_as_percent_of_their_mean_size": 67.2}}}, {"quantity": "the ballistic conductance per area along [1-21], in 1/(fΩ m²)", "methods_and_checks": ["Plane-wave DFT in VASP, for perfect, free-standing cuts through the crystal, relaxed in r²SCAN in their shortest repeat, and scaled to each other method's lattice. PBEsol+SOC has spin–orbit coupling. Sizes are nominal. The ballistic conductance counts the open channels at 300 K, and isn't a resistivity. It hasn't been checked against measurements."], "members": [{"member": "0.43 nm, of Al3Ru2", "note": "It has moments in r²SCAN, unlike the bulk in these runs. r²SCAN tends to overestimate a metal's moments, so they may be too large or spurious. The methods differ by over half on the largest moment, which is part of their spread.", "r²SCAN": 0.968, "PBEsol": 0.7, "RPBE": 0.689, "PBEsol+SOC": 0.659}, {"member": "0.78 nm, of Al5Ru4", "r²SCAN": 0.501, "PBEsol": 0.535, "RPBE": 0.517, "PBEsol+SOC": 0.528}, {"member": "1.12 nm, of Al7Ru6", "r²SCAN": 0.702, "PBEsol": 0.708, "RPBE": 0.687, "PBEsol+SOC": 0.697}, {"member": "1.81 nm, of Al11Ru10", "r²SCAN": 0.813, "PBEsol": 0.816, "RPBE": 0.791, "PBEsol+SOC": 0.785}, {"member": "3.01 nm, of Al18Ru17", "r²SCAN": 0.88, "PBEsol": 0.882, "RPBE": 0.854, "PBEsol+SOC": 0.855}], "agreement": {"margin": 0.04, "all methods": {"on_each_member's_sign": {"agree": 5, "disagree": 0}, "on_each_pair's_order": {"agree": 7, "disagree": 2, "too_close_to_tell": 1}}, "PBEsol against r²SCAN": {"on_each_member's_sign": {"agree": 5, "disagree": 0}, "on_each_pair's_order": {"agree": 7, "disagree": 2, "too_close_to_tell": 1}, "mean_difference": -0.0446, "mean_absolute_difference_as_percent_of_the_mean_size": 8.1, "mean_absolute_difference_in_changes_between_members_as_percent_of_their_mean_size": 54.7}, "RPBE against r²SCAN": {"on_each_member's_sign": {"agree": 5, "disagree": 0}, "on_each_pair's_order": {"agree": 7, "disagree": 2, "too_close_to_tell": 1}, "mean_difference": -0.0652, "mean_absolute_difference_as_percent_of_the_mean_size": 9.3, "mean_absolute_difference_in_changes_between_members_as_percent_of_their_mean_size": 54.0}, "PBEsol+SOC against r²SCAN": {"on_each_member's_sign": {"agree": 5, "disagree": 0}, "on_each_pair's_order": {"agree": 7, "disagree": 2, "too_close_to_tell": 1}, "mean_difference": -0.068, "mean_absolute_difference_as_percent_of_the_mean_size": 10.2, "mean_absolute_difference_in_changes_between_members_as_percent_of_their_mean_size": 62.5}}}, {"quantity": "the excess energy over the bulk and any surplus element, for the nominal surface, as a mean of both faces, in J/m²", "methods_and_checks": ["Plane-wave DFT in VASP, for perfect, free-standing cuts through the crystal, relaxed in r²SCAN in their shortest repeat, and scaled to each other method's lattice. PBEsol+SOC has spin–orbit coupling. Sizes are nominal. The ballistic conductance counts the open channels at 300 K, and isn't a resistivity. It hasn't been checked against measurements."], "members": [{"member": "0.43 nm, of Al3Ru2", "note": "It has moments in r²SCAN, unlike the bulk in these runs. r²SCAN tends to overestimate a metal's moments, so they may be too large or spurious. The methods differ by over half on the largest moment, which is part of their spread.", "r²SCAN": 2.05, "PBEsol": 2.12, "RPBE": 1.73}, {"member": "0.78 nm, of Al5Ru4", "r²SCAN": 1.97, "PBEsol": 2.07, "RPBE": 1.68}, {"member": "1.12 nm, of Al7Ru6", "r²SCAN": 2.01, "PBEsol": 2.09, "RPBE": 1.7}, {"member": "1.81 nm, of Al11Ru10", "r²SCAN": 1.99, "PBEsol": 2.08, "RPBE": 1.69}, {"member": "3.01 nm, of Al18Ru17", "r²SCAN": 2.0, "PBEsol": 2.09, "RPBE": 1.69}], "agreement": {"margin": 0.03, "all methods": {"on_each_member's_sign": {"agree": 5, "disagree": 0}, "on_each_pair's_order": {"agree": 2, "disagree": 0, "too_close_to_tell": 8}}, "PBEsol against r²SCAN": {"on_each_member's_sign": {"agree": 5, "disagree": 0}, "on_each_pair's_order": {"agree": 2, "disagree": 0, "too_close_to_tell": 8}, "mean_difference": 0.086, "mean_absolute_difference_as_percent_of_the_mean_size": 4.3, "mean_absolute_difference_in_changes_between_members_as_percent_of_their_mean_size": 38.9}, "RPBE against r²SCAN": {"on_each_member's_sign": {"agree": 5, "disagree": 0}, "on_each_pair's_order": {"agree": 3, "disagree": 0, "too_close_to_tell": 7}, "mean_difference": -0.306, "mean_absolute_difference_as_percent_of_the_mean_size": 15.3, "mean_absolute_difference_in_changes_between_members_as_percent_of_their_mean_size": 38.9}}}]}